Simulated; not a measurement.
{"series": "Single impacts of Ar at 25 eV on bare TiN(100), along the normal", "what_changes": "the aim", "about": "These values are gathered from the members' own records, and the series may have further members that aren't given here. A pair of members is compared in the methods that have both. The methods disagree on it if two put it in opposite orders, each by more than any stated margin, and it's otherwise too close to tell if one is within that margin. Signs are counted likewise. A percentage is null where the mean size is within the margin. Agreement between methods doesn't show that they're right.", "quantities": [{"quantity": "the share of its energy that the projectile takes away, in %", "methods_and_checks": ["Each value is from one trajectory of a neutral atom into a slab at rest, by Born–Oppenheimer dynamics in VASP in the functional that is named. It hasn't been checked against measurements. The periodic cells are small, which can change what leaves and the damage. Such cells were tested against much larger ones with Ar, on a learned potential. Where either cell lost an atom off its top, both lost as many in about 70%. The counts of broken bonds differed by 28% of their mean. Bonds are judged by distance."], "members": [{"member": "a point 0.1 Å from the highest Ti atom", "note": "In r²SCAN: The Ar is reflected, and keeps 3.14 eV (12.6% of its energy). Nothing else leaves within 239 fs. No bond is left broken or new.", "r²SCAN": 12.6}, {"member": "a point 0.1 Å from the highest atom, which is N", "note": "In r²SCAN: The Ar is reflected, and keeps 4.41 eV (17.6% of its energy). Nothing else leaves within 238 fs. No bond is left broken or new.", "r²SCAN": 17.6}, {"member": "a point 0.1 Å from the middle of the widest gap between the top atoms", "note": "In r²SCAN: The Ar is reflected, and keeps 3.97 eV (15.9% of its energy). Nothing else leaves within 274 fs. No bond is left broken or new.", "r²SCAN": 15.9, "PBEsol": 17.0, "RPBE": 17.7}, {"member": "point 1 of an evenly scattered sequence", "note": "In r²SCAN: The Ar is reflected, and keeps 3.09 eV (12.3% of its energy). Nothing else leaves within 302 fs. No bond is left broken or new.", "r²SCAN": 12.3}, {"member": "point 2 of an evenly scattered sequence", "note": "In r²SCAN: The Ar is reflected, and keeps 4.00 eV (16.0% of its energy). Nothing else leaves within 424 fs. No bond is left broken or new.", "r²SCAN": 16.0}]}, {"quantity": "the projectile's greatest depth beneath the host's highest atom, in Å", "methods_and_checks": ["Each value is from one trajectory of a neutral atom into a slab at rest, by Born–Oppenheimer dynamics in VASP in the functional that is named. It hasn't been checked against measurements."], "members": [{"member": "a point 0.1 Å from the highest Ti atom", "r²SCAN": -1.13}, {"member": "a point 0.1 Å from the highest atom, which is N", "r²SCAN": -0.68}, {"member": "a point 0.1 Å from the middle of the widest gap between the top atoms", "r²SCAN": -0.45, "PBEsol": -0.36, "RPBE": -0.43}, {"member": "point 1 of an evenly scattered sequence", "r²SCAN": -0.67}, {"member": "point 2 of an evenly scattered sequence", "r²SCAN": -0.54}]}, {"quantity": "the greatest kinetic energy of any of the slab's atoms, in eV", "methods_and_checks": ["Each value is from one trajectory of a neutral atom into a slab at rest, by Born–Oppenheimer dynamics in VASP in the functional that is named. It hasn't been checked against measurements."], "members": [{"member": "a point 0.1 Å from the highest Ti atom", "r²SCAN": 13.92}, {"member": "a point 0.1 Å from the highest atom, which is N", "r²SCAN": 6.82}, {"member": "a point 0.1 Å from the middle of the widest gap between the top atoms", "r²SCAN": 4.01, "PBEsol": 4.15, "RPBE": 3.86}, {"member": "point 1 of an evenly scattered sequence", "r²SCAN": 6.97}, {"member": "point 2 of an evenly scattered sequence", "r²SCAN": 4.99}]}, {"quantity": "the potential energy at the step with the greatest force on the projectile, in eV", "methods_and_checks": ["Single points in VASP on structures from one r²SCAN trajectory for each member, counted from the slab at rest and the projectile far away. All the methods share those structures, and what an impact leaves is partly chance, so their agreement doesn't make a jump between members a trend. No such energy has been checked against a measurement."], "members": [{"member": "a point 0.1 Å from the highest Ti atom", "r²SCAN": 15.79, "r²SCAN+rVV10": 15.59, "PBEsol": 14.93, "RPBE": 16.33}, {"member": "a point 0.1 Å from the highest atom, which is N", "r²SCAN": 9.95, "r²SCAN+rVV10": 9.75, "PBEsol": 9.25, "RPBE": 10.4}, {"member": "a point 0.1 Å from the middle of the widest gap between the top atoms", "r²SCAN": 14.59, "r²SCAN+rVV10": 14.36, "PBEsol": 13.46, "RPBE": 15.33}, {"member": "point 1 of an evenly scattered sequence", "r²SCAN": 13.83, "r²SCAN+rVV10": 13.61, "PBEsol": 12.86, "RPBE": 14.45}, {"member": "point 2 of an evenly scattered sequence", "r²SCAN": 14.74, "r²SCAN+rVV10": 14.52, "PBEsol": 13.81, "RPBE": 15.47}], "agreement": {"margin": 0.2, "all methods": {"on_each_member's_sign": {"agree": 5, "disagree": 0}, "on_each_pair's_order": {"agree": 9, "disagree": 0, "too_close_to_tell": 1}}, "r²SCAN+rVV10 against r²SCAN": {"on_each_member's_sign": {"agree": 5, "disagree": 0}, "on_each_pair's_order": {"agree": 9, "disagree": 0, "too_close_to_tell": 1}, "mean_difference": -0.214, "mean_absolute_difference_as_percent_of_the_mean_size": 1.6, "mean_absolute_difference_in_changes_between_members_as_percent_of_their_mean_size": 0.6}, "PBEsol against r²SCAN": {"on_each_member's_sign": {"agree": 5, "disagree": 0}, "on_each_pair's_order": {"agree": 9, "disagree": 0, "too_close_to_tell": 1}, "mean_difference": -0.918, "mean_absolute_difference_as_percent_of_the_mean_size": 6.7, "mean_absolute_difference_in_changes_between_members_as_percent_of_their_mean_size": 7.7}, "RPBE against r²SCAN": {"on_each_member's_sign": {"agree": 5, "disagree": 0}, "on_each_pair's_order": {"agree": 9, "disagree": 0, "too_close_to_tell": 1}, "mean_difference": 0.616, "mean_absolute_difference_as_percent_of_the_mean_size": 4.5, "mean_absolute_difference_in_changes_between_members_as_percent_of_their_mean_size": 6.1}}}]}